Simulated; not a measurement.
{"fragment": "SiH2Cl", "formula": "SiH2Cl", "covered_by": "F*, about 10.2 a nm²", "face": "IrSi(011)", "about": "Part of a network of reactions for the thermal atomic layer deposition of IrSi on itself. The slab was cut from the crystal at rev-vdW-DF2's lattice (a = 5.556, b = 3.295, c = 6.265 Å), and is 7.4 Å thick, with its lowest 50% of atoms held and Si outermost. In rev-vdW-DF2 it had the lowest surface energy, by only 1 to 3%, of 38 endings of 9 low-index faces that aren't polar, each in its smallest cell, at chemical potentials midway between those of the film's equilibria with its two neighbouring solids. In rev-vdW-DF2's tests of this slab with Cl, CO and an adatom, a finer k-mesh than the energies' moved an energy of adsorption by up to 0.03 eV (1.6%), and more held layers by 0.07 eV (4.1%), where the percentages are of those energies' mean size.", "method": "Plane-wave PAW DFT. rev-vdW-DF2 made the structures and vibrations, from starts that learned potentials proposed, and r²SCAN+rVV10, optB88-vdW and RPBE are single points on those structures. optB88-vdW is close kin to rev-vdW-DF2, so their agreement shows little. RPBE has no dispersion, so it binds large fragments too weakly, to the slab and to each other. A star marks what is adsorbed. Energies are electronic, with no zero-point energy unless they say so. PET-MAD ran with D3 dispersion.", "no_result": "In DFT no start left it on the surface with the layer and the slab whole, and with no bond to a spectator that would count here as another species. That doesn't show that it can't bind.", "run_times": ["a search for a fragment's layers with the learned potential PET-MAD (120 atoms): 2,787 s on 16 vCPUs (AMD EPYC).", "anneals by molecular dynamics, and relaxations with a learned potential, and not DFT (112 atoms): 114 s on one shared H100.", "relaxations with a learned potential, and not DFT, 2 runs (112 to 116 atoms): 2 to 3 s each on one shared H100.", "rev-vdW-DF2 relaxation of a slab, 9 runs (112 to 116 atoms): 133 to 895 s each on 16 vCPUs (AMD EPYC, Intel Xeon).", "rev-vdW-DF2 single point on a slab, with a search for lower electronic states, 2 runs (112 atoms): 37 to 349 s each on 16 vCPUs (AMD EPYC).", "a search for a fragment's poses with the learned potential PET-MAD (100 atoms): 178 s on 16 vCPUs (AMD EPYC).", "a search for a fragment's poses among spectators with the learned potential PET-MAD (116 atoms): 1,315 s on 16 vCPUs (AMD EPYC).", "r²SCAN+rVV10 single point on a slab, with a search for lower electronic states (112 atoms): 233 s on 16 vCPUs (AMD EPYC).", "optB88-vdW single point on a slab, with a search for lower electronic states (112 atoms): 49 s on 16 vCPUs (AMD EPYC).", "RPBE single point on a slab, with a search for lower electronic states (112 atoms): 35 s on 16 vCPUs (AMD EPYC)."]}